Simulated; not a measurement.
{"formula": "LaCu3S3", "space_group": "P-31m", "property": "elastic stiffness", "method": {"name": "r²SCAN, from the stresses under strains of about 1% with the atoms relaxed, at 0 K", "program": "dft", "known_error": "In our tests of r²SCAN on semiconductors and insulators without moments, the bulk modulus was typically 6% from the measured one (167 crystals), and the shear modulus 4%, mostly too high (57)."}, "notes": ["The constants are the independent ones, in Voigt's notation, with x along a and y in the plane of a and b.", "The first three moduli are a polycrystal's, as Hill's means of Reuss's and Voigt's bounds, and they give the sound speeds and the Debye temperature. The hydrostatic bulk modulus is a single crystal's, in the limit of zero pressure. The minimum conductivity is Cahill's estimate of what vibrations alone would carry in the same solid fully disordered, at high temperature, and isn't the crystal's.", "An elastically stable crystal can still have unstable vibrations.", "The remaining notes are on the crystal's structure and ground state.", "r²SCAN puts Cu's and Ag's filled d levels too high, so such a compound's gap is typically 0.6 to 1.1 eV too narrow, and can close."], "values": {"bulk_modulus_GPa": 81.2, "shear_modulus_GPa": 32.7, "young_modulus_GPa": 86.6, "poisson_ratio": 0.32, "elastically_stable": true, "elastic_constants_GPa": {"C11": 137, "C12": 53.6, "C13": 50.2, "C33": 150, "C44": 23.9, "C15": -10.3}, "density_g_per_cm3": 5.37, "hydrostatic_bulk_modulus_GPa": 81.2, "bulk_modulus_bounds_GPa": [81.2, 81.2], "shear_modulus_bounds_GPa": [29.6, 35.8], "universal_anisotropy_index": 1.0, "bulk_over_shear_modulus": 2.48, "young_moduli_along_x_y_z_GPa": [101, 101, 124], "linear_compressibilities_along_x_y_z_per_TPa": [4.25, 4.25, 3.81], "longitudinal_sound_speed_km_per_s": 4.82, "transverse_sound_speed_km_per_s": 2.47, "mean_sound_speed_km_per_s": 2.76, "debye_temperature_K": 310, "minimum_lattice_thermal_conductivity_W_per_m_K": 0.77}, "structure": {"cell": {"a": 6.75, "c": 6.672}, "sites": [["La", "2c", "1/3", "2/3", 0], ["Cu", "6k", 0.34, 0, 0.3729], ["S", "6k", 0.3296, 0, 0.7318]], "relaxed_in": "r²SCAN", "starting_structure": "a guess, made by putting other elements into another crystal's structure, and relaxing or resizing it with learned potentials"}, "ground_state": {"method": "r²SCAN", "program": "dft", "energy_above_hull_meV_per_atom": 38, "magnetic_order": "none"}, "run_times": {"this_property": ["r²SCAN relaxation in a fixed cell for the elastic constants, 5 runs (14 atoms, 81 k-points): from 6 s (2 steps) to 28 s (4 steps) on 16 vCPUs, summing to 71 s."]}}